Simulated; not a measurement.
{"property": "segregation of a dopant, solute or vacancy to a planar fault", "host": "AlSb", "host_structure": "zinc-blende", "fault": "intrinsic stacking fault on (1 1 1)", "guest": "Ge on a site of Al, at a charge of +1", "series": ["Guests on sites of Al at the intrinsic stacking fault on (1 1 1) in zinc-blende AlSb"], "definition": "A segregation energy is that of the cell with the guest at a site, less that with it at the reference, 13.8 Å from the fault's middle. A negative one means that the fault binds the guest. The cell has a uniform background of opposite charge, and no free carriers. The record is for this charge alone, which needn't be the stable one. The fault is polar: in r²SCAN an electron's potential energy steps by +0.005 eV across it, as the height rises towards the cation face. So a positive guest lies 0.005 eV higher anywhere below the fault, until free carriers screen the step. Its energies are shifted to count from the crystal on the other side, with the repeated cell's own field taken out. Every method takes r²SCAN's step, so they agree more than they otherwise would. ", "method": "r²SCAN in VASP 6.6.1, with plane waves and PAW, in a fixed periodic cell of 192 sites, in which the faults lie 29 Å apart and the guest 15.1 Å from its images. The learned potential PET-MAD, which knows no charge, relaxed 20 starts, with the guest or its neighbours pushed off each site. r²SCAN relaxed every atom, from each ideal site, shaken and without symmetry. It took the PAW files Sb_GW, Al and Ge_d, and our own optimiser moved the atoms. Any Bader charges are critic2's, on VASP's grid, and any moments are within the PAW spheres. The plane waves had a cutoff of 390 eV, with Gaussian smearing of 0.01 eV, and energies are taken to zero width. The k-mesh was 2×2×1, shifted off Γ. Each final structure was run with and without spin, unless it had closed shells and a gap of over 0.4 eV, and the lower state kept. HSE06 and PBEsol repeated the main sites as single points on r²SCAN's structures, at 390 and 390 eV. The structures were scaled by 0.998 for PBEsol, which brings the pure host to that functional's own volume. HSE06 began from r²SCAN's spin, at the one k-point (¼, ¼, ¼) and with a coarser grid for the orbitals, and its energies add r²SCAN's change from those to its own mesh and grid. There is no spin–orbit coupling, and no vibration or temperature. Neighbours are listed out to 3.26 Å, or to 1.22 times the nearest one's distance if that is more. The clean fault's and the perfect crystal's values are from smaller cells, with their own meshes and cutoffs. VASP's warning BRMIX is harmless where it comes from starting a charged cell with neutral atoms' densities.", "known_errors": "No segregation energy has been checked against a measurement. Wider or longer cells moved ten guests' energies by 0.003 eV (3%) on average, and at most by 0.019. A search with about three times the starts, and harder shakes, changed one of 32 cases drawn at random by over 0.01 eV: an interstitial H, by 0.08. None of those guests had a lone pair. Any checks and tests that are quoted were made in another program, our DFT code, on like cells. On 33 cases in semiconductors, the two programs' segregation energies differed on average by 0.005 eV (2%) in r²SCAN and 0.004 (2%) in HSE06, and at most by 0.04 of 1.5 eV.", "segregation_energy_on_the_site_nearest_the_fault's_middle_eV": {"r2SCAN": 0.009, "HSE06": 0.012, "PBEsol": 0.012}, "agreement": "A method is within 0.01 of zero, so the sign is unsure. They span 0.003, or 27% of their mean size.", "lowest_site_near_the_fault": {"height_ang": 4.03, "segregation_energy_eV": {"r2SCAN": 0.006, "HSE06": 0.006, "PBEsol": 0.008}}, "sites": [{"height_ang": 0.45, "segregation_energy_eV": {"r2SCAN": 0.009, "HSE06": 0.012, "PBEsol": 0.012}, "r2SCAN": {"without_the_guest": {"stacking": "hexagonal", "neighbours_ang": "3 Sb at 2.679, 1 Sb at 2.688"}, "neighbours_ang": "3 Sb at 2.683, 1 Sb at 2.693", "move_off_the_site_ang": 0.01, "bader_charge_e": 0.1, "gap_on_a_mesh_that_misses_the_band_edges_eV": 1.0}}, {"height_ang": -3.14, "segregation_energy_eV": {"r2SCAN": 0.007, "HSE06": 0.011, "PBEsol": 0.008}, "r2SCAN": {"without_the_guest": {"stacking": "hexagonal", "neighbours_ang": "3 Sb at 2.678, 1 Sb at 2.688"}, "neighbours_ang": "3 Sb at 2.685, 1 Sb at 2.697", "move_off_the_site_ang": 0.0, "bader_charge_e": 0.1, "gap_on_a_mesh_that_misses_the_band_edges_eV": 1.06}}, {"height_ang": 4.03, "segregation_energy_eV": {"r2SCAN": 0.006, "HSE06": 0.006, "PBEsol": 0.008}, "r2SCAN": {"without_the_guest": {"stacking": "cubic", "neighbours_ang": "4 Sb at 2.676"}, "neighbours_ang": "4 Sb at 2.682", "move_off_the_site_ang": 0.01, "bader_charge_e": 0.1, "gap_on_a_mesh_that_misses_the_band_edges_eV": 1.03}}, {"height_ang": 11.17, "segregation_energy_eV": {"r2SCAN": 0.0}, "r2SCAN": {"without_the_guest": {"stacking": "cubic", "neighbours_ang": "4 Sb at 2.676"}, "neighbours_ang": "4 Sb at 2.684", "move_off_the_site_ang": 0.0, "bader_charge_e": 0.1, "gap_on_a_mesh_that_misses_the_band_edges_eV": 1.03}}, {"height_ang": -13.85, "role": "the reference", "stands_at_eV": 0.005, "r2SCAN": {"without_the_guest": {"stacking": "cubic", "neighbours_ang": "4 Sb at 2.676"}, "neighbours_ang": "4 Sb at 2.684", "move_off_the_site_ang": 0.0, "bader_charge_e": 0.1, "gap_on_a_mesh_that_misses_the_band_edges_eV": 1.02}}], "clean_fault_r2SCAN": {"energy_mJ_per_m2": 29.4, "expansion_along_the_normal_ang": 0.032, "volume_for_each_site_ang3": 29.55}, "perfect_crystal_r2SCAN": {"space_group": "F-43m (216)", "unstrained_cell_to_which_the_indices_refer": {"a_ang": 6.181, "b_ang": 6.181, "c_ang": 6.181, "alpha": 90.0, "beta": 90.0, "gamma": 90.0}, "bulk_modulus_at_fixed_shape_and_sites_GPa": 56, "unstrained_gap_on_its_own_denser_mesh_eV": 1.49}, "structures_r2SCAN": {"about": "The atoms are those nearest the guest, in Å from it, with z along the fault's normal.", "cell_ang": [[13.112, -7.57, 0.0], [0.0, 15.14, 0.0], [0.0, 0.0, 28.58]], "at_a_height_of_0.45_ang": ["Ge 0.000 0.000 0.000", "Sb -2.187 -1.262 -0.907", "Sb 2.187 -1.263 -0.906", "Sb 0.000 2.526 -0.906", "Sb -0.001 0.000 2.693", "Al 4.379 0.030 0.017", "Al 2.215 3.779 0.017", "Al -2.165 -3.807 0.018", "Al 2.164 -3.808 0.018", "Al -4.380 0.030 0.017", "Al -2.216 3.778 0.017", "Al -2.214 -1.277 3.570", "Al -0.001 2.556 3.571", "Al 2.213 -1.278 3.571", "Al -2.176 -1.256 -3.622", "Al 0.001 2.514 -3.621", "Al 2.178 -1.256 -3.622", "Sb 0.001 0.001 -4.510"], "at_the_reference": ["Ge 0.000 0.000 0.000", "Sb 0.002 -0.001 2.682", "Sb 2.191 1.264 -0.898", "Sb 0.001 -2.529 -0.898", "Sb -2.190 1.265 -0.899", "Al -4.380 -0.027 0.019", "Al 2.168 3.807 0.019", "Al -2.213 -3.780 0.019", "Al -2.166 3.808 0.019", "Al 4.382 -0.027 0.020", "Al -2.211 -1.278 3.561", "Al 2.215 -3.781 0.020", "Al 0.001 2.554 3.561", "Al 2.167 1.251 -3.601", "Al 2.215 -1.279 3.562", "Al 0.000 -2.502 -3.601", "Al -2.167 1.251 -3.602"]}, "run_times": ["r²SCAN relaxation of the perfect crystal, in VASP (2 atoms): 139 s on 16 vCPUs (AMD EPYC).", "r²SCAN relaxation of a fault, with single points of it and of the perfect crystal, in VASP, 2 runs (16 to 28 atoms): 606 to 911 s each on 32 vCPUs (AMD EPYC, Intel Xeon).", "a search of a guest's sites and forms on the learned potential PET-MAD (192 atoms): 61 s on 16 vCPUs (Intel Xeon).", "r²SCAN runs of the wide cell without a guest, in VASP, 2 runs (192 atoms): 1,362 to 4,555 s each on 32 vCPUs (AMD EPYC).", "r²SCAN relaxation and single point of a guest at one site, in VASP, 5 runs (192 atoms): 2,407 to 3,475 s each on 32 vCPUs (AMD EPYC, Intel Xeon).", "HSE06 single points on r²SCAN's structures, in VASP, 4 runs (192 atoms): 2,436 to 2,944 s each on 32 vCPUs (AMD EPYC).", "PBEsol search for the perfect crystal's volume, in VASP (2 atoms): 26 s on 16 vCPUs (AMD EPYC).", "PBEsol single points on r²SCAN's structures, in VASP, 4 runs (192 atoms): 439 to 579 s each on 32 vCPUs (AMD EPYC, Intel Xeon)."]}